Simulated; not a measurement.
{"material": "Pnnm PtGe₂(010) on P4₂/nmc Zn₃P₂(001)", "family": "metals on semiconductors and insulators", "design": {"substrate": "Zn3P2", "film": "PtGe2", "fit": 1}, "method": "One abrupt interface between two stoichiometric slabs in vacuum, at 0 K, with the film strained to the substrate. Indices are on the axes of each space group's standard setting. Each crystal was relaxed beforehand in r²SCAN+rVV10 in VASP. The learned potential PET-MAD ranked its faces and endings, and with D3 chose the arrangement, and but for magnetic metals and some other magnets set the film's thinning and inner displacements and each slab's far face, which DFT holds as they are. r²SCAN+rVV10 in our DFT code (PAW, 480 eV, dipole correction) relaxed up to 6 Å on each side of the interface, and the same atoms of each slab alone, for up to three pairs of endings. The values are those of the pair with the highest work of separation less the cost of its two cuts, which is the potential's less what the bare slabs gain in DFT. Band edges are those of the unstrained bulk crystals in HSE06, plus any spin–orbit shift from r²SCAN in VASP, lined up by the atoms' potentials in each slab's middle, and followed to the interface along any field there.", "check_against_measurements": {"summary": "The barriers were compared with published measurements on 249 pairs, whatever face was measured and with a pair's two barriers related by its measured gap, and were 0.45 eV off for electrons and 0.53 for holes (root mean square), with the largest misses on wide gaps. Their differences between two substrates under one metal beat predicting none, though for electrons only narrowly without the gaps of over 5 eV, but those between two metals on one substrate didn't: they were 0.44 eV off against 0.38, though 70% of those measured at 0.2 eV or more had the right sign. The works were compared with those of 62 pairs, mostly from liquid drops on ceramics or glass and then raised by 28% (the median by which the solid metals' calculated surface energies exceed their liquids' measured surface tensions), and were 0.76 J/m² too high on average, most of all on nitrides, SiC and diamond, and their differences were worse than predicting none (1.04 against 0.54 J/m²). The dipole is unchecked. Where two metals' barriers were calculated to differ by 0.65 eV or more, the measured difference was typically a third of that, so a ranking of metals is the calculation's, and may not hold in real contacts. The 25 electron barriers that were calculated at 0.6 eV or less, with 1.5 eV or more for holes, were 0.5 eV too low on average. About a fifth of the library was added after this comparison: most of its magnets, ordered alloys and semimetals, every crystal of over 24 atoms, and those with Pr, Nd or a noble gas. Eleven electron barriers with those metals, seven of them Cr's, were then 0.77 eV off, or 0.43 without Cr on BN, which was 2.2 eV too low. Three more were stopped unfinished.", "properties": {"electron barrier": {"bar": "missed, with an error in a change of substrate of 0.63 eV, against a bar of 0.40 and 1.31 for predicting no change", "least_change_taken_as_resolved": "0.65 eV"}, "hole barrier": {"bar": "missed, with an error in a change of substrate of 0.80 eV, against a bar of 0.40 and 1.71 for predicting no change", "least_change_taken_as_resolved": "0.8 eV"}}, "failed": {"a barrier's change between two metals on one substrate": "an error of 0.44 eV, against a bar of 0.40 and 0.38 for predicting no change", "work of separation": "an error in a change of 1.04 J/m², against a bar of 0.45 and 0.54 for predicting no change"}}, "known_limit": "Against measurements of liquid metals on crystals with a gap, this method's works of separation did worse than predicting no change. They are those of ideal, clean faces, and can be many times the measured ones, above all on diamond, SiC and nitrides.", "warnings": ["Only those faces of Zn₃P₂ that have small cells were tried, so it may have one of lower energy.", "Nothing tests how far the two crystals would react in time, or whether this interface could be grown. Other faces, endings or oxygen contents can give very different values."], "caution": "Some of these results are doubtful; see the notes after them.", "substrate": {"formula": "Zn3P2", "space_group": "P4_2/nmc", "lattice_lengths_A": [7.996, 7.996, 11.306], "face": "(001)", "cells_in_the_ending": 1, "outer_planes_before_relaxing": "P₂, Zn₂ at 1.2 Å, Zn₄ at 1.6 Å, P₄ at 2.9 Å (the cut goes through a plane of P₄, and leaves it partly filled, with P₂)", "on_the_relaxed_bare_face": "each element's outermost atom lies at a depth of 0.0 Å for P and 0.2 Å for Zn", "hse06_gap_eV": 1.17, "r2scan_rvv10_gap_without_spin_orbit_coupling_eV": 0.67, "spin_orbit_coupling_included": true, "bare_ionisation_energy_eV": 4.66, "bare_electron_affinity_eV": 3.48}, "film": {"formula": "PtGe2", "space_group": "Pnnm", "lattice_lengths_A": [5.759, 6.216, 2.939], "face": "(010)", "cells_in_the_ending": 1, "outer_planes_before_relaxing": "Ge, Pt at 0.8 Å, Ge at 1.6 Å", "on_the_relaxed_bare_face": "each element's outermost atom lies at a depth of 0.0 Å for Ge and 1.0 Å for Pt", "note": "The lattice lengths are the unstrained crystal's, and the bare levels the strained film's.", "bare_work_function_eV": 4.89}, "fit": "4 cells of PtGe₂(010) on 1 of Zn₃P₂(001), with [10-2] along [100], in 63.9 Å² and 128 atoms; the film is strained by −1.8% and −3.8% in the plane and +2.1% along its normal", "values": {"electron_barrier_eV": 0.98, "hole_barrier_eV": 0.19, "work_of_separation_J_per_m2": 1.17, "shortest_distance_across_A": 2.37, "interface_dipole_eV": 0.42}, "standard_errors": {"electron_barrier_eV": 0.2, "hole_barrier_eV": 0.2, "interface_dipole_eV": 0.2}, "definitions": {"electron_barrier_eV": "The substrate's conduction edge less the Fermi level.", "hole_barrier_eV": "The Fermi level less the substrate's valence edge.", "work_of_separation_J_per_m2": "The energy to part the interface into two relaxed slabs, with the film still strained.", "shortest_distance_across_A": "The shortest distance between an atom of the substrate and one of the film.", "interface_dipole_eV": "How far joining raises the film's levels against the substrate's, from where a common vacuum level puts them.", "standard_errors": "Rough allowances for tied endings, a field in a slab, charge in r²SCAN's bands or a semimetal's gap on the k-mesh. They aren't statistical, and leave out the method's own error."}, "search": ["the learned potential PET-MAD, with D3's dispersion, relaxed 32 placings of 2 pairs of endings, and has a work of separation of 1.23 J/m² for this one", "Zn₃P₂ ends, before relaxing and in one cell of its face, in P₂, Zn₂ at 1.2 Å, Zn₄ at 1.6 Å, P₄ at 2.9 Å (the cut goes through a plane of P₄, and leaves it partly filled, with P₂)", "PtGe₂ ends, before relaxing and in one cell of its face, in Ge, Pt at 0.8 Å, Ge at 1.6 Å"], "other_endings": ["in the same DFT with Zn₃P₂ ending in Zn₂, P₂ at 1.2 Å, Zn₄ at 2.7 Å (the cut goes through a plane of P₄, and leaves it partly filled, with P₂), which ranks 0.20 J/m² behind: electron barrier 0.99 eV, hole barrier 0.18 eV, dipole +0.41 eV and work of separation 1.00 J/m², with a bare ionisation energy of 4.66 eV for Zn₃P₂ and Ge–P nearest across (its joined cell's furthest atom, of Zn, moved 2.31 Å; less sure, for charge in r²SCAN's own bands, a rearranged joined cell and a rearranged bare slab)"], "bonding": "shortest distance across 2.37 Å (Ge–P, the film's atom first); contacts within 1.17 times their covalent radii and 0.7 Å of both atoms' shortest: Ge–P 3.1 per nm² at 2.37–2.41 Å, Pt–P 1.6 per nm² at 2.39 Å, Ge–Zn 3.1 per nm² at 2.39–2.55 Å, Pt–Zn 3.1 per nm² at 2.58–2.70 Å", "structure": {"cell_A": [[7.996, 0.0, 0.0], [0.0, 7.996, 0.0], [0.0, 0.0, 50.4]], "symbols": "P P Zn Zn Zn Zn Zn Zn P P P P Zn Zn Zn Zn Zn Zn P P P P Zn Zn Zn Zn Zn Zn P P P P Zn Zn Zn Zn Zn Zn P P P P Zn Zn Zn Zn Zn Zn P P P P Zn Zn Zn Zn Zn Zn P P P P Zn Zn Zn Zn Zn Zn P P P P Zn Zn Zn Zn Zn Zn P P Ge Pt Ge Ge Pt Ge Ge Pt Ge Ge Pt Ge Ge Pt Ge Ge Pt Ge Ge Pt Ge Ge Pt Ge Ge Pt Ge Ge Pt Ge Ge Pt Ge Ge Pt Ge Ge Pt Ge Ge Pt Ge Ge Pt Ge Ge Pt Ge", "substrate_atoms": 80, "positions_from_the_learned_potential_A": [[7.99, 0.0, 7.5], [7.99, 4.0, 7.64], [7.98, 6.02, 8.64], [7.96, 1.98, 8.63], [1.62, 0.01, 9.28], [6.36, 0.0, 9.29], [6.42, 4.0, 9.49], [1.56, 4.0, 9.48], [5.98, 1.95, 10.54], [2.01, 1.95, 10.53], [2.01, 6.05, 10.53], [5.98, 6.04, 10.54], [3.99, 5.74, 11.75], [3.99, 2.25, 11.76], [0.0, 2.23, 11.83], [0.0, 5.76, 11.83], [6.02, 7.99, 12.2], [1.98, 7.99, 12.2], [4.0, 0.0, 13.3], [4.0, 4.0, 13.32], [0.0, 0.0, 13.39], [0.0, 4.0, 13.41], [5.97, 4.0, 14.53], [2.02, 4.0, 14.53], [4.0, 1.74, 14.87], [4.0, 6.26, 14.87], [0.0, 6.26, 14.98], [0.0, 1.74, 14.98], [5.97, 2.03, 16.18], [2.03, 2.03, 16.18], [2.03, 5.97, 16.18], [5.97, 5.97, 16.18], [6.26, 0.0, 17.39], [1.74, 0.0, 17.39], [1.74, 4.0, 17.49], [6.26, 4.0, 17.49], [4.0, 5.97, 17.84], [4.0, 2.02, 17.84], [4.0, 0.0, 18.96], [0.0, 0.0, 18.97], [4.0, 4.0, 19.05], [0.0, 4.0, 19.06], [0.0, 6.02, 20.18], [0.0, 1.97, 20.18], [2.26, 0.0, 20.53], [5.74, 0.0, 20.53], [5.74, 4.0, 20.63], [2.26, 4.0, 20.63], [6.03, 1.97, 21.83], [1.97, 1.97, 21.83], [1.97, 6.03, 21.83], [6.03, 6.03, 21.83], [4.0, 5.74, 23.04], [4.0, 2.26, 23.04], [0.0, 2.26, 23.14], [0.0, 5.74, 23.14], [6.02, 0.0, 23.49], [1.97, 0.0, 23.49], [4.0, 0.0, 24.61], [4.01, 4.0, 24.61], [7.99, 0.01, 24.66], [0.08, 4.01, 24.66], [6.04, 3.9, 25.71], [2.06, 4.05, 25.9], [3.87, 1.82, 26.18], [4.12, 6.18, 26.19], [7.97, 6.28, 26.25], [0.0, 1.68, 26.29], [5.94, 1.98, 27.33], [1.86, 2.27, 27.54], [2.02, 6.06, 27.33], [6.09, 5.7, 27.52], [5.71, 7.87, 28.07], [2.49, 0.16, 28.07], [1.94, 5.26, 29.43], [5.79, 3.55, 28.98], [5.44, 6.09, 30.04], [2.26, 2.44, 29.93], [4.09, 0.11, 29.85], [3.87, 4.23, 30.18], [1.67, 2.45, 42.9], [7.34, 2.76, 41.83], [6.95, 5.16, 41.15], [7.96, 2.15, 39.55], [6.33, 5.78, 38.76], [6.67, 3.44, 37.9], [1.69, 2.43, 36.42], [7.32, 2.79, 35.56], [6.98, 5.14, 34.73], [7.93, 2.19, 33.16], [6.39, 5.74, 32.39], [6.7, 3.39, 31.34], [7.66, 0.45, 42.9], [5.35, 0.76, 41.83], [4.95, 3.16, 41.15], [5.97, 0.15, 39.55], [4.33, 3.78, 38.76], [4.67, 1.44, 37.9], [7.68, 0.45, 36.44], [5.33, 0.78, 35.58], [4.96, 3.15, 34.76], [6.0, 0.07, 33.28], [4.32, 3.8, 32.47], [4.74, 1.46, 31.69], [5.66, 6.45, 42.9], [3.35, 6.76, 41.83], [2.96, 1.16, 41.15], [3.97, 6.15, 39.55], [2.34, 1.78, 38.76], [2.68, 7.44, 37.9], [5.7, 6.41, 36.42], [3.34, 6.77, 35.59], [2.96, 1.15, 34.75], [4.04, 6.13, 33.26], [2.32, 1.77, 32.44], [2.65, 7.4, 31.66], [3.66, 4.45, 42.9], [1.35, 4.76, 41.83], [0.96, 7.16, 41.15], [1.97, 4.15, 39.55], [0.34, 7.78, 38.76], [0.68, 5.44, 37.9], [3.7, 4.41, 36.43], [1.34, 4.78, 35.58], [0.97, 7.15, 34.79], [1.91, 4.17, 33.2], [0.31, 7.8, 32.46], [0.69, 5.45, 31.46]], "relaxed_positions_A": [[7.99, 0.0, 7.5], [7.99, 4.0, 7.64], [7.98, 6.02, 8.64], [7.96, 1.98, 8.63], [1.62, 0.01, 9.28], [6.36, 0.0, 9.29], [6.42, 4.0, 9.49], [1.56, 4.0, 9.48], [5.98, 1.95, 10.54], [2.01, 1.95, 10.53], [2.01, 6.05, 10.53], [5.98, 6.04, 10.54], [3.99, 5.74, 11.75], [3.99, 2.25, 11.76], [0.0, 2.23, 11.83], [0.0, 5.76, 11.83], [6.02, 7.99, 12.2], [1.98, 7.99, 12.2], [4.0, 0.0, 13.3], [4.0, 4.0, 13.32], [0.0, 0.0, 13.39], [0.0, 4.0, 13.41], [5.97, 4.0, 14.53], [2.02, 4.0, 14.53], [4.0, 1.74, 14.87], [4.0, 6.26, 14.87], [0.0, 6.26, 14.98], [0.0, 1.74, 14.98], [5.97, 2.03, 16.18], [2.03, 2.03, 16.18], [2.03, 5.97, 16.18], [5.97, 5.97, 16.18], [6.26, 0.0, 17.39], [1.74, 0.0, 17.39], [1.74, 4.0, 17.49], [6.26, 4.0, 17.49], [4.0, 5.97, 17.84], [4.0, 2.02, 17.84], [4.0, 0.0, 18.96], [0.0, 0.0, 18.97], [4.0, 4.0, 19.05], [0.0, 4.0, 19.06], [0.0, 6.02, 20.18], [0.0, 1.97, 20.18], [2.26, 0.0, 20.53], [5.74, 0.0, 20.53], [5.74, 4.0, 20.63], [2.26, 4.0, 20.63], [6.03, 1.97, 21.83], [1.97, 1.97, 21.83], [1.97, 6.03, 21.83], [6.03, 6.03, 21.83], [4.0, 5.74, 23.04], [4.0, 2.26, 23.04], [0.0, 2.26, 23.14], [0.0, 5.74, 23.14], [6.02, 0.0, 23.49], [1.97, 0.0, 23.49], [4.0, 0.0, 24.61], [4.02, 4.0, 24.63], [7.99, 0.0, 24.67], [0.1, 4.01, 24.67], [6.06, 3.91, 25.7], [2.07, 4.03, 25.91], [3.88, 1.83, 26.17], [4.14, 6.16, 26.2], [8.0, 6.28, 26.27], [-0.02, 1.69, 26.29], [5.94, 2.01, 27.36], [1.87, 2.24, 27.54], [2.03, 6.02, 27.38], [6.12, 5.71, 27.55], [5.74, 7.89, 28.08], [2.53, 0.13, 28.04], [1.96, 5.29, 29.51], [5.85, 3.57, 29.01], [5.48, 6.11, 30.04], [2.4, 2.4, 29.86], [4.1, 0.16, 29.9], [3.9, 4.25, 30.2], [1.62, 2.46, 42.93], [7.3, 2.78, 41.87], [6.91, 5.18, 41.19], [7.92, 2.17, 39.59], [6.29, 5.8, 38.79], [6.63, 3.46, 37.93], [1.64, 2.44, 36.45], [7.28, 2.81, 35.6], [6.94, 5.15, 34.79], [7.94, 2.22, 33.22], [6.38, 5.72, 32.42], [6.71, 3.37, 31.4], [7.62, 0.47, 42.93], [5.3, 0.78, 41.87], [4.91, 3.18, 41.19], [5.92, 0.17, 39.59], [4.29, 3.8, 38.79], [4.63, 1.46, 37.93], [7.64, 0.48, 36.47], [5.3, 0.78, 35.63], [4.94, 3.15, 34.8], [5.96, 0.04, 33.35], [4.34, 3.79, 32.51], [4.72, 1.44, 31.8], [5.62, 6.46, 42.93], [3.3, 6.78, 41.87], [2.91, 1.18, 41.19], [3.92, 6.17, 39.59], [2.29, 1.8, 38.79], [2.63, 7.46, 37.93], [5.66, 6.43, 36.45], [3.3, 6.78, 35.6], [2.94, 1.16, 34.82], [3.99, 6.13, 33.28], [2.3, 1.78, 32.49], [2.65, 7.45, 31.69], [3.62, 4.46, 42.93], [1.3, 4.78, 41.87], [0.91, 7.18, 41.19], [1.92, 4.17, 39.59], [0.29, 7.8, 38.79], [0.63, 5.46, 37.93], [3.65, 4.42, 36.45], [1.3, 4.79, 35.61], [0.93, 7.17, 34.85], [1.91, 4.18, 33.22], [0.27, 7.8, 32.56], [0.68, 5.52, 31.5]], "largest_force_eV_per_A": 0.047}, "notes_on_the_results": {"warnings": ["Zn₃P₂'s bare levels, and so the dipole, are those of its partly filled plane, and may be far from a real surface's. So may the line-up, where the crystals hardly bond.", "The Fermi level has reached r²SCAN's own valence band, whose carriers hold it back, so the barriers are less sure. The edges are read just behind the relaxed atoms.", "The joined cell has rearranged, moving an atom of Zn in Zn₃P₂ by 1.8 Å, and another search could end elsewhere.", "Alone, the slab of Zn₃P₂ has rearranged, moving an atom of Zn by 1.3 Å. Its bare levels are that slab's, and the work is measured against it."]}, "run_times": ["structure search with the learned potential PET-MAD and D3 (128 atoms): 367 s on 16 vCPUs (AMD EPYC).", "r²SCAN+rVV10 potentials and edges of a bulk crystal in our DFT code (40 atoms): 21 s on 16 vCPUs (AMD EPYC).", "HSE06 band edges of a bulk crystal in our DFT code (40 atoms): 12 s on 60 vCPUs (AMD EPYC).", "r²SCAN+rVV10 relaxation of a slab in our DFT code, 5 runs (48 to 128 atoms): 48 to 288 s each on 16 vCPUs (Intel Xeon).", "r²SCAN+rVV10 single point of a slab in our DFT code, 5 runs (48 to 128 atoms): 55 to 354 s each on 16 vCPUs (Intel Xeon)."]}